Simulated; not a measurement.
{"formula": "LuSI", "space_group": "Pmmn", "property": "orbital make-up of the electronic states", "method": {"name": "r²SCAN+rVV10, with Löwdin's projections of the states", "program": "our DFT code", "known_error": "In our tests on 61 crystals, our DFT code and VASP agreed within 0.05 eV on a centre and 1 point on a share nine times in ten, but another choice of orbitals often changes a share by 10 to 60% of itself, and typically moves a centre by 0.1 eV, or by 0.3 for an early metal's d and 0.7 for a metal's p."}, "notes": ["Our DFT code projects the states on free atoms' orbitals, made orthogonal by Löwdin's method, and our own script averages over energy, so counts and shares are approximate.", "A shell's centre is the mean energy of the middle 80% of its filled states, over all its element's atoms, and its marks are the means around their 10% and 90% points. Its count includes its share of the bonds, so a formally empty shell has one too.", "Energies are from the valence-band top, and states are counted down to −12 eV, or −17 for Lu 5d, S 3p and I 5p. A shell may have gaps between its marks, so its centre is a mean and needn't be a level. Weight in a distant band can pull a mark far out, and the centre too.", "The shares of the highest filled and the lowest empty state are means over any states that are degenerate with them. Those within 0.3 eV can differ, since a flatter band nearby can outweigh that state.", "The rest of the states lies in shells that aren't named, such as most elements' outer s, or in no orbital, as between the atoms. Most metals' empty p shells aren't projected on, so their neighbours' counts and shares take in part of that weight.", "The d shell of Lu is wide enough to take in part of the neighbours' states, so its weight in the filled states can be too high.", "r²SCAN puts Lu's filled 4f levels too high, so their centre is too shallow.", "These states are calculated without spin–orbit coupling, which would split I 5p and Lu 4f.", "The remaining notes are on the crystal's structure and ground state.", "The gap in r²SCAN+rVV10 is typically 20 to 30% too narrow, by our tests.", "With spin–orbit coupling a gap in r²SCAN+rVV10 is usually too narrow, so it needn't be nearer the real one than the gap without."], "caution": "The crystal's structure or ground state is in some doubt; see the notes after the results.", "structure": {"origin_choice": 2, "cell": {"a": 4.053, "b": 5.239, "c": 9.077}, "sites": [["Lu", "2a", 0.25, 0.25, 0.1178], ["S", "2b", 0.25, 0.75, 0.075], ["I", "2b", 0.25, 0.75, 0.6433]], "relaxed_in": "r²SCAN+rVV10", "starting_structure": "a guess, made by putting other elements into another crystal's structure, and relaxing or resizing it with learned potentials"}, "values": {"filled_shells": {"Lu 5d": {"electrons_per_atom": 1.9, "centre_eV": null, "lower_mark_eV": null, "upper_mark_eV": -1.1}, "Lu 4f": {"electrons_per_atom": 14.0, "centre_eV": -3.98, "lower_mark_eV": -4.1, "upper_mark_eV": -3.9}, "S 3p": {"electrons_per_atom": 4.7, "centre_eV": -2.23, "lower_mark_eV": -3.8, "upper_mark_eV": -0.8}, "I 5p": {"electrons_per_atom": 5.3, "centre_eV": -1.39, "lower_mark_eV": -2.7, "upper_mark_eV": -0.5}}, "shares_within_0.3_eV_of_the_valence_band_top_percent": {"I 5p": 66, "S 3p": 28, "Lu 5d": 3, "Lu 4f": 1, "the rest": 1}, "shares_within_0.3_eV_of_the_conduction_band_bottom_percent": {"Lu 5d": 76, "S 3p": 8, "I 5p": 7, "the rest": 9}, "shares_of_the_highest_filled_state_percent": {"I 5p": 62, "S 3p": 35, "Lu 4f": 2, "the rest": 1}, "shares_of_the_lowest_empty_state_percent": {"Lu 5d": 71, "S 3p": 10, "the rest": 19}}, "ground_state": {"method": "r²SCAN+rVV10", "program": "our DFT code", "energy_above_hull_meV_per_atom": 0, "magnetic_order": "none"}, "notes_on_the_results": {"notes": ["Part of Lu 5d lies far down, among the s bands, which pull its lower mark down to −11.8 eV, and can pull its centre too, which comes out at −3.55 eV, so neither is given as a value.", "The remaining notes are on the crystal's structure and ground state.", "Learned potentials relaxed some other structures of this formula and put them higher, and DFT didn't calculate them, so one may still be lower."]}, "run_times": {"this_property": ["Our DFT code, r²SCAN+rVV10 single point with density of states (6 atoms, 90 k-points, 924-point k-mesh for the density of states): 23 s on 16 vCPUs (Intel Xeon)."]}}